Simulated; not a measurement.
{"formula": "MgZnAl", "space_group": "Pnma", "property": "Bader charges", "method": {"name": "r²SCAN, with Bader's analysis of the density", "program": "our DFT code", "known_error": "In our tests on over 100 crystals, our DFT code's and VASP's mean charges of an element differed by 0.01 e in the median, and by about 0.3 e at most, in perchlorates, where our DFT code's match a calculation with all the electrons."}, "notes": ["A Bader charge is not an oxidation state: in a salt it's usually smaller, and in an alloy it also counts how the atoms share the space.", "Our own script averages the atoms' charges, and gives any maximum of the density on a bond between two like atoms of a non-metal or metalloid to those atoms.", "Electrons between the atoms, as in an electride, count as an atom's unless the density has a maximum there."], "caution": "The crystal's structure or ground state is in some doubt; see the notes after the results.", "structure": {"cell": {"a": 6.666, "b": 4.091, "c": 7.733}, "sites": [["Mg", "4c", 0.0315, 0.25, 0.1676], ["Zn", "4c", 0.2635, 0.25, 0.8602], ["Al", "4c", 0.1444, 0.25, 0.5473]], "relaxed_in": "r²SCAN", "starting_structure": "a guess, made by putting other elements into another crystal's structure, and relaxing or resizing it with learned potentials"}, "values": {"mean_charges_e": {"Mg": 1.55, "Zn": -2.1, "Al": 0.56}, "mean_basin_volumes_Å3": {"Mg": 6.8, "Zn": 29.8, "Al": 16.1}}, "ground_state": {"method": "r²SCAN", "program": "our DFT code", "energy_above_hull_meV_per_atom": 2, "magnetic_order": "none"}, "notes_on_the_results": {"notes": ["The remaining notes are on the crystal's structure and ground state.", "Learned potentials relaxed some other structures of this formula and put them higher, and DFT didn't calculate them, so one may still be lower."]}, "run_times": {"this_property": ["Our DFT code, r²SCAN single point with Bader charges (12 atoms, 420 k-points): 39 s on 4 vCPUs (AMD EPYC)."]}}